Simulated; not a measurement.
{"property": "nucleation of a metal on a surface: a small cluster, flat against heaped", "metal": "Al", "atoms": 6, "substrate": "TiN(111), with a full layer of F in the places of the next N", "series": ["Al clusters on TiN(111), with a full layer of F in the places of the next N, by the number of atoms", "Clusters of 6 atoms on TiN(111), with a full layer of F in the places of the next N, by the metal", "Clusters of 6 Al atoms, by the substrate"], "slab": "The slab was cut from the bulk crystal, with 7 atomic layers, of which 4 are Ti. The lowest 3 are held at the bulk's places. A held layer of O covers its back. Its cell has 108 atoms. The full, ordered layer is an idealised ending.", "method": "Plane-wave PAW DFT, with a dipole correction, a 3×3 k-mesh and 0.15 eV of Gaussian smearing, from which the energies are extrapolated to none. r²SCAN+rVV10 (cutoff 570 eV) chose the structures. RPBE (510 eV) and PBEsol (510 eV) relaxed those again wherever they give a value, with no wider search. All are on r²SCAN+rVV10's lattice. In the DFT code each final energy had a search for lower electronic states with collinear spins, which doesn't try every magnetic order. There is no spin–orbit, zero-point or thermal term, and no vibrations were calculated. The free atom is in each method's lowest state, which needn't be the real atom's.", "search": "The learned potentials PET-MAD-S v1.6.0 and PET-OMat-S v1.0.0 (with D3) and a third one relaxed 578 random, grown and altered starts, some of them as deep as the lone adatom, and any that split or came within 4.3 Å of its periodic image was dropped. r²SCAN+rVV10 at 450 eV on a 2×2 k-mesh shifted off Γ began to relax 32 of their low structures, and went on with 11, of which 5 had the full settings. A potential also chose some of the relaxations' steps, but every structure here ends on DFT's own forces (at most 0.06 eV/Å, or 0.08 in the other relaxed methods).", "definitions": "A cluster is heaped if an atom sits on top of others, or stands over 1.2 Å above one and clearly further from the slab, so an upright one counts. Any other is called flat, and can be tilted, puckered or even three-dimensional. Either may be a saddle. One under which a bond of the slab has parted counts apart, as reacted. Reactions, alloying and defects weren't searched for. But for their difference, the energies are of the lower of flat and heaped, and a positive binding is a gain.", "known_errors": "This method missed our own marks against measurements. In r²SCAN+rVV10, dimers' binding on metals had a median error of 47% (0.09 eV; always guessing the measured median gives 34%), too strong in 6 of 14, with the right sign in 10 of 11 changes over 0.1 eV. Lone atoms' binding, nearly all on metals, had a median error of 26% (0.53 eV; always guessing the measured median gives 15%), too strong in 21 of 26, with the right sign in 48 of 62 changes over 0.1 eV. Whether the flat cluster of six is the lower gave the observed wetting in 50 of 59 pairs, and wrongly said 'wets' in 9 and 'does not wet' in 0, while guessing that metals alone are wetted gets 50. No nitride, silica or passivated face was among these. A search of twice the effort from another seed, on 25 random pairs of this sort, ended over 0.1 eV lower for 8 of 129 structures and as much higher for 1 (by at most 1.2 eV, or 11% of that one's binding against free atoms). It found 6 forms that the first hadn't, and missed 3. With a denser mesh (and a metal one layer thicker) or a wider sheet, the binding per atom of 12 clusters of four against free atoms moved by at most 0.09 eV (2%). Heaped less flat moved by at most 0.11 eV (10% of its mean size), but for one case whose new search missed the lowest heap, by 2.0 eV.", "doubts": ["Some of these results are doubtful; see the notes after them."], "energies_eV": {"heaped less flat, for the whole cluster (positive if flat is lower)": {"r²SCAN+rVV10": -0.75, "PBEsol": -0.92}, "binding per atom, against lone adatoms": {"r²SCAN+rVV10": 1.08, "RPBE": 0.87, "PBEsol": 0.97}, "binding of the last atom, against a lone adatom": {"r²SCAN+rVV10": 1.94, "RPBE": 1.8, "PBEsol": 1.86}, "energy per atom over the bulk metal": {"r²SCAN+rVV10": 1.58, "RPBE": 1.29, "PBEsol": 1.59}, "binding per atom, against free atoms": {"r²SCAN+rVV10": 2.15, "RPBE": 1.87, "PBEsol": 2.22}, "binding against two clusters, of 4 and 2 atoms": {"r²SCAN+rVV10": 3.57, "RPBE": 3.35, "PBEsol": 3.62}, "binding against two clusters, of 3 and 3 atoms": {"r²SCAN+rVV10": 3.52, "RPBE": 3.42, "PBEsol": 3.66}}, "agreement_on_the_sign": {"heaped less flat, for the whole cluster (positive if flat is lower)": "all 2 methods agree", "binding per atom, against lone adatoms": "all 3 methods agree"}, "changes_of_form": ["In RPBE the flat cluster became heaped."], "reacted_over_the_lowest_intact_in_r²SCAN+rVV10_eV": -3.53, "structures_in_r²SCAN+rVV10": {"surface_cell_ang": [[10.35, 0.0], [-5.17, 8.96]], "flat": {"shape": "planar", "raised_atoms": 0, "distances_between_neighbours_ang": [2.57, 2.57, 2.57, 2.69, 2.69, 2.7, 2.7, 2.7, 2.7], "each_atom's_nearest_in_the_slab_ang": ["F 3.51", "F 3.51", "F 3.51", "F 2.96", "F 2.96", "F 2.94"], "heights_over_the_clean_slab's_highest_atom_but_H_ang": [3.2, 3.2, 3.21, 3.0, 3.0, 2.99], "largest_move_of_a_slab_atom_but_H_ang": 0.07, "bader_charge_e": 0.34, "atoms'_Hirshfeld_moments_muB": [0.1, -0.1, -0.1, 0.1, -0.1, -0.1], "moment_of_the_cell_muB": 0.0, "work_function_eV": 4.17, "binding_within_the_cluster_lifted_off_and_frozen_eV": 11.3, "binding_of_that_frozen_cluster_to_the_slab_eV": 0.88, "distance_to_its_periodic_image_ang": 5.0, "atoms_from_its_middle_ang": ["Al -1.29 -0.74 0.10", "Al 0.00 1.48 0.10", "Al 1.28 -0.74 0.11", "Al 2.69 1.54 -0.10", "Al 0.01 -3.10 -0.10", "Al -2.70 1.56 -0.11"], "nearest_slab_atoms_ang": ["F -2.58 1.50 -3.05", "F -0.02 -2.99 -3.06", "F 2.59 1.48 -3.06"]}, "heaped": {"shape": "three-dimensional", "raised_atoms": 5, "distances_between_neighbours_ang": [2.54, 2.54, 2.54, 2.54, 2.54, 2.57, 2.57, 2.69, 2.7, 3.39], "each_atom's_nearest_in_the_slab_ang": ["F 3.49", "F 4.20", "F 4.97", "F 1.94", "F 4.39", "F 3.53"], "heights_over_the_clean_slab's_highest_atom_but_H_ang": [3.35, 4.07, 4.84, 2.08, 4.11, 3.37], "largest_move_of_a_slab_atom_but_H_ang": 0.14, "atoms'_Hirshfeld_moments_muB": [0.0, 0.0, 0.1, 0.0, 0.0, 0.0], "moment_of_the_cell_muB": 0.2, "work_function_eV": 4.55, "binding_within_the_cluster_lifted_off_and_frozen_eV": 12.24, "binding_of_that_frozen_cluster_to_the_slab_eV": 0.68, "distance_to_its_periodic_image_ang": 6.5, "atoms_from_its_middle_ang": ["Al 0.27 2.04 -0.29", "Al -1.84 0.79 0.44", "Al 1.62 0.48 1.20", "Al -0.27 -0.09 -1.56", "Al -1.12 -1.65 0.47", "Al 1.34 -1.57 -0.27"], "nearest_slab_atoms_ang": ["F -0.16 -0.05 -3.50"]}, "reacted": {"shape": "three-dimensional", "distances_between_neighbours_ang": [2.57, 2.57, 2.6, 2.62, 2.64, 2.66, 2.66, 2.86, 2.86, 3.0, 3.03, 3.22], "each_atom's_nearest_in_the_slab_ang": ["F 1.68", "F 1.81", "F 3.18, F 3.32, F 3.63", "F 1.71", "F 1.72", "F 1.92"], "heights_over_the_clean_slab's_highest_atom_but_H_ang": [1.09, 0.99, 3.46, 1.07, 1.12, 3.22], "slab_bonds_parted": {"F–Ti": 10}, "largest_move_of_a_slab_atom_but_H_ang": 2.55, "atoms'_Hirshfeld_moments_muB": [0.0, 0.0, 0.0, 0.0, 0.0, 0.0], "moment_of_the_cell_muB": 0.0, "work_function_eV": 4.4, "distance_to_its_periodic_image_ang": 5.6, "atoms_from_its_middle_ang": ["Al 1.27 -0.73 -0.73", "Al -0.98 0.70 -0.83", "Al 0.75 1.03 1.64", "Al -1.21 -2.15 -0.76", "Al 1.33 1.91 -0.70", "Al -1.16 -0.75 1.39"], "nearest_slab_atoms_ang": ["F 1.90 -1.82 0.38", "F -0.46 -3.68 -0.65", "F 2.15 3.42 -0.71", "F -2.19 0.60 0.51", "Ti -0.29 2.07 -3.02", "Ti -0.32 -0.92 -3.04", "Ti -0.33 -3.77 -2.85", "Ti 2.24 0.58 -3.00", "Ti -2.85 -2.38 -3.06", "Ti 2.26 3.55 -2.88", "Ti -2.86 0.60 -3.07", "Ti 2.23 -2.36 -3.04", "F -3.86 -0.87 -1.88", "F -1.22 3.72 -1.87", "F -3.78 2.08 -1.84", "F -3.92 -3.68 -1.87", "F 4.13 0.59 -1.88", "F 4.01 -2.39 -1.86"]}}, "lone_adatom": {"binding_against_the_free_atom_eV": {"r²SCAN+rVV10": 1.08, "RPBE": 1.0, "PBEsol": 1.25}, "in_r²SCAN+rVV10": {"each_atom's_nearest_in_the_slab_ang": ["F 1.86, F 2.04"], "heights_over_the_clean_slab's_highest_atom_but_H_ang": [1.84], "largest_move_of_a_slab_atom_but_H_ang": 0.83, "bader_charge_e": 1.02, "atoms'_Hirshfeld_moments_muB": [0.0], "moment_of_the_cell_muB": 0.0, "work_function_eV": 3.88}}, "free_atom's_unpaired_electrons": {"r²SCAN+rVV10": 1.0, "RPBE": 1.0, "PBEsol": 1.0}, "bulk_metal_cohesive_energy_eV": {"r²SCAN+rVV10": 3.74, "RPBE": 3.16, "PBEsol": 3.81}, "clean_slab_in_r²SCAN+rVV10": {"work_function_eV": 4.28}, "other_runs": "Those of the lone adatom, the clean slab and the other references are in this pair's record of two atoms, and each smaller cluster's in its own.", "notes_on_the_results": {"doubts": ["The lone adatom is only metastable. A separate search found one that stretches or opens a bond of the surface, and is more strongly bound by 0.35 eV in r²SCAN+rVV10 (25% of its binding).", "With 5 Al a learned potential gave a lower structure that came too near its periodic image, such as an endless chain, so a larger cell may hold a lower and longer shape.", "With 2, 3, 4, 5 and 6 Al a reacted structure lies lower in r²SCAN+rVV10, so the intact ones that the energies use are only metastable."]}, "run_times": ["relaxations with a learned potential, and not DFT, 5 runs (114 atoms): 1 to 37 s each on one shared H100.", "search for a cluster's structures on the learned potential PET-MAD-S v1.6.0 (114 atoms): 809 s on 8 vCPUs (AMD EPYC).", "search for a cluster's structures on the learned potential PET-OMat-S v1.0.0 (114 atoms): 425 s on 8 vCPUs (AMD EPYC).", "r²SCAN+rVV10 points of a first look at a cluster, in the DFT code, 10 runs (114 atoms): 87 to 228 s each on 8 vCPUs (AMD EPYC, AMD EPYC 9755, Intel Xeon).", "r²SCAN+rVV10 points of a first look at a cluster (first steps chosen on PET-MAD-S v1.6.0, corrected to them), in the DFT code, 13 runs (114 atoms): 95 to 326 s each on 8 vCPUs (AMD EPYC, AMD EPYC 9755, Intel Xeon).", "r²SCAN+rVV10 points of a first look at a cluster (first steps chosen on PET-OMat-S v1.0.0, corrected to them), in the DFT code, 9 runs (114 atoms): 87 to 146 s each on 8 vCPUs (AMD EPYC, AMD EPYC 9755).", "r²SCAN+rVV10 points that relax a cluster (first steps chosen on PET-OMat-S v1.0.0, corrected to them), in the DFT code, 2 runs (114 atoms): 105 to 111 s each on 8 vCPUs (Intel Xeon).", "r²SCAN+rVV10 points that relax a cluster (first steps chosen on PET-MAD-S v1.6.0, corrected to them), in the DFT code, 4 runs (114 atoms): 210 to 1,482 s each on 8 vCPUs (AMD EPYC, Intel Xeon).", "r²SCAN+rVV10 points that relax a cluster, with the search for lower states (first steps chosen on PET-OMat-S v1.0.0, corrected to them), in the DFT code (114 atoms): 3,438 s on 32 vCPUs (AMD EPYC).", "r²SCAN+rVV10 points that relax a cluster, with the search for lower states, in the DFT code, 2 runs (114 atoms): 1,281 to 3,356 s each on 32 vCPUs (AMD EPYC, Intel Xeon).", "r²SCAN+rVV10 points that relax a cluster, with the search for lower states (first steps chosen on PET-MAD-S v1.6.0, corrected to them), in the DFT code, 2 runs (114 atoms): 1,202 to 1,519 s each on 32 vCPUs (AMD EPYC, Intel Xeon).", "search for a cluster's structures at the lone adatom's depth, on the learned potential PET-MAD-S v1.6.0 (114 atoms): 242 s on 16 vCPUs (AMD EPYC).", "search for a cluster's structures at the lone adatom's depth, on the learned potential PET-OMat-S v1.0.0 (114 atoms): 205 s on 16 vCPUs (AMD EPYC).", "RPBE points that relax a cluster, with the search for lower states, in the DFT code, 2 runs (114 atoms): 466 to 798 s each on 32 vCPUs (AMD EPYC, Intel Xeon).", "PBEsol points that relax a cluster, with the search for lower states, in the DFT code (114 atoms): 1,065 s on 32 vCPUs (Intel Xeon).", "r²SCAN+rVV10 single points of a cluster lifted off its slab, with the search for lower states, in the DFT code, 2 runs (6 atoms): 104 to 345 s each on 8 vCPUs (AMD EPYC).", "RPBE points that relax a cluster, with the search for lower states (first steps chosen on PET-MAD-S v1.6.0, corrected to them), in the DFT code (114 atoms): 853 s on 32 vCPUs (Intel Xeon).", "PBEsol points that relax a cluster, with the search for lower states (first steps chosen on PET-MAD-S v1.6.0, corrected to them), in the DFT code (114 atoms): 227 s on 32 vCPUs (AMD EPYC)."]}